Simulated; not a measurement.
{"formula": "YNi4Rh", "space_group": "Cmmm", "property": "orbital make-up of the electronic states", "method": {"name": "r²SCAN, with Löwdin's projections of the states", "program": "our DFT code", "known_error": "In our tests on 61 crystals, our DFT code and VASP agreed within 0.05 eV on a centre and 1 point on a share nine times in ten, but another choice of orbitals often changes a share by 10 to 60% of itself, and typically moves a centre by 0.1 eV, or by 0.3 for an early metal's d and 0.7 for a metal's p."}, "notes": ["Our DFT code projects the states on free atoms' orbitals, made orthogonal by Löwdin's method, and our own script averages over energy, so counts and shares are approximate.", "A shell's centre is the mean energy of the middle 80% of its filled states, over all its element's atoms, and its marks are the means around their 10% and 90% points. Its count includes its share of the bonds, so a formally empty shell has one too.", "Energies are from the Fermi level, and states are counted down to −12 eV, or −17 for Y 4d. A shell may have gaps between its marks, so its centre is a mean and needn't be a level. Weight in a distant band can pull a mark far out, and the centre too.", "Densities of states are of both spins, and are converged to about 5%, except beside narrow peaks and in dips. Those at the Fermi level are averaged over about 0.1 eV, so beside a steep edge they take in its tail.", "The rest of the states lies in shells that aren't named, such as most elements' outer s, or in no orbital, as between the atoms. Most metals' empty p shells aren't projected on, so their neighbours' counts and shares take in part of that weight.", "The d shell of Y is wide enough to take in part of the neighbours' states, so its weight in the filled states and at the Fermi level can be too high.", "The remaining notes are on the crystal's structure and ground state.", "r²SCAN can give a metal moments that are too large, or that the real one lacks, and can choose the wrong order."], "structure": {"cell": {"a": 4.794, "b": 8.817, "c": 3.96}, "sites": [["Y", "2a", 0, 0, 0], ["Ni", "4f", 0.25, 0.25, 0.5], ["Ni", "4i", 0, 0.3212, 0], ["Rh", "2c", 0.5, 0, 0.5]], "relaxed_in": "r²SCAN", "starting_structure": "a guess, made by putting other elements into another crystal's structure, and relaxing or resizing it with learned potentials"}, "values": {"filled_shells": {"Y 4d": {"electrons_per_atom": 2.2, "centre_eV": -2.72, "lower_mark_eV": -5.0, "upper_mark_eV": -0.8}, "Ni 3d": {"electrons_per_atom": 8.8, "centre_eV": -1.96, "lower_mark_eV": -3.7, "upper_mark_eV": -0.5}, "Rh 4d": {"electrons_per_atom": 8.4, "centre_eV": -2.63, "lower_mark_eV": -4.5, "upper_mark_eV": -0.6}}, "states_at_the_fermi_level_per_eV_per_atom": 0.84, "mean_states_per_eV_per_atom_in_ranges_from_the_fermi_level": {"−1.5 to 0 eV": 1.96, "−0.3 to 0 eV": 1.14, "0 to 0.3 eV": 0.71, "0 to 1.5 eV": 0.58}, "shares_at_the_fermi_level_percent": {"Ni 3d": 65, "Rh 4d": 19, "Y 4d": 5, "the rest": 11}, "states_at_the_fermi_level_per_eV_per_atom_of_its_element": {"Y 4d": 0.26, "Ni 3d": 0.82, "Rh 4d": 0.96}}, "ground_state": {"method": "r²SCAN", "program": "our DFT code", "energy_above_hull_meV_per_atom": 10, "magnetic_order": "ferromagnetic"}, "notes_on_the_results": {"notes": ["Within 1.5 eV of the Fermi level the density of states, per eV and atom and averaged over about 0.1 eV, is highest (2.59) at −1.25 eV. Within 1.5 eV of the Fermi level it is lowest (0.39) at +1.10 eV."]}, "run_times": {"this_property": ["Our DFT code, r²SCAN single point with density of states (6 atoms, 9×9×9 k-mesh, 4,352-point k-mesh for the density of states, spin-polarised): 50 s on 16 vCPUs (AMD EPYC)."]}}